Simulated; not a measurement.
{"property": "local vibrational modes of a defect", "host": "4H-SiC", "formula": "SiC", "defect": "F on a site of C paired with Mg on a site of Si", "symbol": "F_C–Mg_Si", "charge": "+1", "space_group_of_the_host": "P6_3mc", "series": ["Local modes of Mg on a site of Si paired with another defect, in 4H-SiC", "Local modes of F_C–Mg_Si in 4H-SiC, by charge", "Local modes of F_C–Mg_Si(+1) across hosts"], "method": "Every value is calculated by DFT, and not measured, in the plane-wave PAW program VASP 6.6.1, and is in the meta-GGA r²SCAN unless it's under another method's name. The cell has 160 sites, on the lattice of r²SCAN in our DFT code, with one mean-value k-point, a cutoff of 500 eV and the PAW files C_GW_new, F_GW_new, Mg and Si. Its charge has a uniform background, and its forces no correction for that. Each run began with a rough one in PBEsol, from neutral atoms, whose mismatch in charge can set off a BRMIX warning there. The form and spin that it starts from were the lowest at this charge in HSE06, in a search of many sites, shapes and spins in our DFT code, on an earlier build, in which this charge is stable for some Fermi levels. That leaves out states whose carrier spreads into the host's bands. Such a search misses a lower form in about 4% of cases. r²SCAN relaxed that start, and moved each light atom (Mg#1 and F#2) by ±0.02 Å along three axes. The other force constants began as the perfect supercell's in r²SCAN, with guessed springs for new bonds. Those that a local mode needs were then calculated, by further moves along it, until at least 95% of it lay along calculated moves. That analysis is by our own code. To compare methods, the GGAs PBEsol and RPBE were each set to relax the defect in that cell, and to move it there along the highest of those modes, up to three (only the highest of a degenerate set), allowing for a small change in their shape. All keep that one lattice. Each method's own would change its values. There is no dispersion term, spin–orbit coupling, temperature or zero-point expansion of the lattice.", "lab_check": "For modes of heavier atoms, r²SCAN passed a check against 45 measured lines in semiconductors, with none in an oxide. It found no mode for one. Its harmonic values of the rest were 2.0% off on average and 9% at worst, and its changes between defects in one host were 8% off, with the right sign in 269 of the 270 that were over 3%. HSE06 was about 2% off, and PBEsol and RPBE 3 to 4% too low. Over both H and heavier atoms, 45 isotope shifts were 4.6% off. Most of the measured lines were read in abstracts, reviews and tables, and no mode in a gap of the host's bands was among them.", "known_error": "Most defects' modes in such crystals differ by under 3% between this cell and a smaller one. But among those for which the smaller was given up, as here, they differed by up to 15%, and no cell larger than this one was tried. Harder PAW files at 950 eV changed 115 defects' modes by 0.5% on average and 7% at most. Moving every atom changed three defects' by at most 0.2%. A mode near a band's edge can count as local in one cell and not in another, and one can be missed if it's weakly localised, above all in a gap, or if it lies mostly on a displaced neighbour. Under 1,000 cm⁻¹ HSE06's values, which come from its forces, are now and then rough. ", "definitions": "A local mode here lies outside the perfect crystal's phonon bands (over 1% above their top, or in a gap and 2.5% clear of them), and has at least 30% of its kinetic energy on the light atoms and their neighbours. The defect's other atoms may have modes of their own, which are given apart, and only where they were calculated and lie over 2% above the bands. The point group is that of the atoms within about 3 Å of the defect, to 0.05 Å. Modes that it makes degenerate are given as one, at their mean, since the cell's shape and its k-points can split them, and can lower the point group too. Wavenumbers are harmonic unless they're called anharmonic, and are for each element's commonest isotope. Whether a mode shows in infrared absorption or Raman scattering isn't calculated. A light atom's force constants and own wavenumbers are with every other atom held, along its three principal axes, and aren't lines of a spectrum. Its quartiles are those of the wavenumbers among which its kinetic energy along that axis is shared once all atoms move. Inside the host's bands these are rough, since they rest mostly on the perfect crystal's force constants, and are no sharp lines. A small v is a vacancy.", "notes": ["A smaller cell, of 96 sites, was tried first and given up. A light atom's bond came out 1.4% off the search's.", "In a cell of 96 sites with one k-point its structure, its electrons or its highest mode changed, so the methods aren't compared there, and HSE06 wasn't run.", "Its values may then still depend on the cell's size and the k-points.", "RPBE has no values, as by our test it relaxed to another structure, or put the unpaired electrons elsewhere."], "structure_in_r²SCAN": {"shape": "One Mg lies on a 4-fold site of Si, with 3 C at 2.05 to 2.07 Å and 1 F at 2.06 Å. One F lies on a 4-fold site of C, with 3 Si at 1.87 to 2.33 Å and 1 Mg at 2.06 Å. Those two atoms are 2.06 Å apart.", "point_group": "Cs", "atoms_Å": {"Mg#1": "0.000 0.000 0.000", "F#2": "-0.020 -1.876 -0.858", "Si#3": "-0.004 -1.818 -2.726", "C#4": "1.708 0.914 -0.675", "C#5": "-1.708 0.916 -0.675", "C#6": "0.000 -0.078 2.066", "Si#7": "-1.834 -2.869 0.135", "Si#8": "1.840 -2.870 0.143"}, "largest_force_left_eV/Å": 0.005}, "electrons_in_r²SCAN": {"net_spin_μB": 0, "least_gap_within_one_spin_at_the_k_point_eV": 1.84, "energies_of_other_net_spins_above_it_unrelaxed_eV": {"2 μB": 1.92}}, "top_of_the_host's_phonon_bands_in_r²SCAN": "956 cm⁻¹, from the force constants of a perfect cell of 160 sites. Those lack the long-range field of the longest longitudinal optical waves, which may lie higher, or in a gap. Without that field a gap among the optical bands can also close, and a mode in it then isn't listed.", "local_modes": [{"r²SCAN_wavenumber_cm⁻¹": 973, "degeneracy": 1, "lies": "2% above the host's phonon bands, but so near them that the longest longitudinal optical waves, which the cell lacks, may reach it", "motion": "It's mostly a motion of other atoms, with under a tenth of its kinetic energy on Mg#1 and F#2.", "shares_of_its_kinetic_energy": {"C#4": 0.22, "C#5": 0.18}, "moves_for_a_longest_of_1": {"Si#3": "0.03 0.17 -0.01", "C#4": "0.63 -0.50 0.59", "C#5": "-0.57 -0.49 0.48", "C#6": "0.04 0.06 0.00", "Si#7": "0.06 -0.02 0.11", "Si#8": "-0.05 -0.03 0.08"}, "changes_of_bonds_with_those_moves": {"Mg#1–C#4": 0.1}, "by_method_cm⁻¹": {"r²SCAN": 973, "PBEsol": 955}, "methods'_range_as_%_of_their_mean": 1.9}], "light_atoms_in_r²SCAN": [{"atom": "Mg#1", "neighbours_Å": {"C#4": 2.051, "C#5": 2.052, "F#2": 2.063, "C#6": 2.068}, "principal_axes": [{"axis": "-1.00 -0.01 0.01", "force_constant_eV/Å²": 16.1, "own_wavenumber_cm⁻¹": 427, "quartiles_cm⁻¹": [260, 330, 500]}, {"axis": "-0.01 0.36 -0.93", "force_constant_eV/Å²": 14.6, "own_wavenumber_cm⁻¹": 406, "quartiles_cm⁻¹": [240, 280, 490]}, {"axis": "0.00 0.93 0.36", "force_constant_eV/Å²": 8.75, "own_wavenumber_cm⁻¹": 315, "quartiles_cm⁻¹": [200, 270, 350]}]}, {"atom": "F#2", "neighbours_Å": {"Si#3": 1.869, "Mg#1": 2.063, "Si#7": 2.294, "Si#8": 2.334}, "principal_axes": [{"axis": "0.01 0.79 0.62", "force_constant_eV/Å²": 7.64, "own_wavenumber_cm⁻¹": 331, "quartiles_cm⁻¹": [310, 340, 350]}, {"axis": "-0.10 0.62 -0.78", "force_constant_eV/Å²": 4.08, "own_wavenumber_cm⁻¹": 242, "quartiles_cm⁻¹": [180, 180, 210]}, {"axis": "0.99 0.05 -0.09", "force_constant_eV/Å²": 3.05, "own_wavenumber_cm⁻¹": 209, "quartiles_cm⁻¹": [140, 140, 210]}]}], "bonds_by_method_Å": {"mean from Mg#1 to C#4, C#5 and C#6": {"r²SCAN": 2.057, "PBEsol": 2.059}, "F#2–Si#3": {"r²SCAN": 1.869, "PBEsol": 1.977}}, "host_crystal": {"primitive_cell_Å": ["3.0779 0.0000 0.0000", "-1.5390 2.6655 0.0000", "0.0000 0.0000 10.0772"], "supercell_matrices": {"160 sites": [[0, 4, 0], [2, -1, -1], [-5, -2, 0]]}}, "run_times": ["r²SCAN relaxation, force constants and local modes, in VASP, in the small cell (96 atoms): 7,205 s on 16 vCPUs (AMD EPYC).", "r²SCAN relaxation, force constants and local modes, in VASP, in the main cell (160 atoms): 15,660 s on 16 vCPUs (AMD EPYC).", "r²SCAN relaxation and displacements, in VASP, in the small cell (96 atoms): 710 s on 16 vCPUs (AMD EPYC).", "PBEsol relaxation and displacements, in VASP, in the main cell (160 atoms): 859 s on 16 vCPUs (AMD EPYC).", "RPBE relaxation and displacements, in VASP, in the main cell (160 atoms): 2,705 s on 16 vCPUs (AMD EPYC).", "r²SCAN single point at another spin, in VASP, in the main cell (160 atoms): 506 s on 16 vCPUs (AMD EPYC)."]}